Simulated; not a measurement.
{"formula": "KRhAs2O7", "space_group": "P-1", "property": "Bader charges", "method": {"name": "r²SCAN, with Bader's analysis of the density", "program": "our DFT code", "known_error": "In our tests on over 100 crystals, our DFT code's and VASP's mean charges of an element differed by 0.01 e in the median, and by about 0.3 e at most, in perchlorates, where our DFT code's match a calculation with all the electrons."}, "notes": ["Sites are numbered by element in the order of the structure's list, and are given only where an element's atoms differ by 0.05 e or more.", "A Bader charge is not an oxidation state: in a salt it's usually smaller, and in an alloy it also counts how the atoms share the space.", "Our own script averages the atoms' charges, and gives any maximum of the density on a bond between two like atoms of a non-metal or metalloid to those atoms.", "The remaining notes are on the crystal's structure and ground state.", "In our tests on compounds of Rh, Ir, Pd, Pt or Au with oxygen or a halogen, the gap in r²SCAN was typically 30 to 50% narrower than HSE06's, which may itself be too wide."], "structure": {"cell": {"a": 6.348, "b": 6.446, "c": 8.158, "alpha": 96.04, "beta": 104.36, "gamma": 104.21}, "sites": [["K", "1a", 0, 0, 0], ["K", "1b", 0, 0, 0.5], ["Rh", "2i", 0.3755, 0.6954, 0.2242], ["As", "2i", 0.1738, 0.4604, 0.81], ["As", "2i", 0.4821, 0.249, 0.333], ["O", "2i", 0.0892, 0.7069, 0.2852], ["O", "2i", 0.1996, 0.6547, 0.9726], ["O", "2i", 0.2357, 0.6013, 0.6434], ["O", "2i", 0.3025, 0.3718, 0.219], ["O", "2i", 0.3307, 0.2844, 0.8391], ["O", "2i", 0.4319, 0.0134, 0.2034], ["O", "2i", 0.4358, 0.2312, 0.5257]], "relaxed_in": "r²SCAN", "starting_structure": "a guess, made by putting other elements into another crystal's structure, and relaxing or resizing it with learned potentials"}, "values": {"mean_charges_e": {"K": 0.89, "Rh": 1.54, "As": 2.77, "O": -1.14}, "charges_of_unlike_sites_e": {"O1": -1.14, "O2": -1.11, "O3": -1.19, "O4": -1.14, "O5": -1.12, "O6": -1.12, "O7": -1.15}, "mean_basin_volumes_Å3": {"K": 20.2, "Rh": 11.7, "As": 8.1, "O": 15.0}}, "ground_state": {"method": "r²SCAN", "program": "our DFT code", "energy_above_hull_meV_per_atom": 0, "magnetic_order": "none"}, "run_times": {"this_property": ["Our DFT code, r²SCAN single point with Bader charges (22 atoms, 120 k-points): 19 s on 16 vCPUs (Intel Xeon)."]}}